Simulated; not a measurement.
{"material": "Fm-3m TiN(100) on P2₁/m ZrSe₃(001)", "family": "metals on semiconductors and insulators", "design": {"substrate": "ZrSe3", "film": "TiN", "fit": 1}, "method": "One abrupt interface between two stoichiometric slabs in vacuum, at 0 K, with the film strained to the substrate. Indices are on the axes of each space group's standard setting. Each crystal was relaxed beforehand in r²SCAN+rVV10 in VASP. The learned potential PET-MAD ranked its faces and endings, and with D3 chose the arrangement, and but for magnetic metals and some other magnets set the film's thinning and inner displacements and each slab's far face, which DFT holds as they are. r²SCAN+rVV10 in our DFT code (PAW, 480 eV, dipole correction) relaxed up to 6 Å on each side of the interface, and the same atoms of each slab alone, for up to three pairs of endings. The values are those of the pair with the highest work of separation less the cost of its two cuts, which is the potential's less what the bare slabs gain in DFT. Band edges are those of the unstrained bulk crystals in HSE06, plus any spin–orbit shift from r²SCAN in VASP, lined up by the atoms' potentials in each slab's middle, and followed to the interface along any field there.", "check_against_measurements": {"summary": "The barriers were compared with published measurements on 249 pairs, whatever face was measured and with a pair's two barriers related by its measured gap, and were 0.45 eV off for electrons and 0.53 for holes (root mean square), with the largest misses on wide gaps. Their differences between two substrates under one metal beat predicting none, though for electrons only narrowly without the gaps of over 5 eV, but those between two metals on one substrate didn't: they were 0.44 eV off against 0.38, though 70% of those measured at 0.2 eV or more had the right sign. The works were compared with those of 62 pairs, mostly from liquid drops on ceramics or glass and then raised by 28% (the median by which the solid metals' calculated surface energies exceed their liquids' measured surface tensions), and were 0.76 J/m² too high on average, most of all on nitrides, SiC and diamond, and their differences were worse than predicting none (1.04 against 0.54 J/m²). The dipole is unchecked. Where two metals' barriers were calculated to differ by 0.65 eV or more, the measured difference was typically a third of that, so a ranking of metals is the calculation's, and may not hold in real contacts. The 25 electron barriers that were calculated at 0.6 eV or less, with 1.5 eV or more for holes, were 0.5 eV too low on average. About a fifth of the library was added after this comparison: most of its magnets, ordered alloys and semimetals, every crystal of over 24 atoms, and those with Pr, Nd or a noble gas. Eleven electron barriers with those metals, seven of them Cr's, were then 0.77 eV off, or 0.43 without Cr on BN, which was 2.2 eV too low. Three more were stopped unfinished.", "properties": {"electron barrier": {"bar": "missed, with an error in a change of substrate of 0.63 eV, against a bar of 0.40 and 1.31 for predicting no change", "least_change_taken_as_resolved": "0.65 eV"}, "hole barrier": {"bar": "missed, with an error in a change of substrate of 0.80 eV, against a bar of 0.40 and 1.71 for predicting no change", "least_change_taken_as_resolved": "0.8 eV"}}, "failed": {"a barrier's change between two metals on one substrate": "an error of 0.44 eV, against a bar of 0.40 and 0.38 for predicting no change", "work of separation": "an error in a change of 1.04 J/m², against a bar of 0.45 and 0.54 for predicting no change"}}, "known_limit": "Against measurements of liquid metals on crystals with a gap, this method's works of separation did worse than predicting no change. They are those of ideal, clean faces, and can be many times the measured ones, above all on diamond, SiC and nitrides.", "warnings": ["Nothing tests how far the two crystals would react in time, or whether this interface could be grown. Other faces, endings or oxygen contents can give very different values."], "caution": "Some of these results are doubtful; see the notes after them.", "substrate": {"formula": "ZrSe3", "space_group": "P2_1/m", "lattice_lengths_A": [5.418, 3.761, 9.544], "face": "(001)", "cells_in_the_ending": 1, "outer_planes_before_relaxing": "Se₂, Zr at 1.7 Å, Se at 2.6 Å", "on_the_relaxed_bare_face": "each element's outermost atom lies at a depth of 0.0 Å for Se and 1.6 Å for Zr", "hse06_gap_eV": 0.95, "r2scan_rvv10_gap_without_spin_orbit_coupling_eV": 0.56, "spin_orbit_coupling_included": true, "bare_ionisation_energy_eV": 5.69, "bare_electron_affinity_eV": 4.74}, "film": {"formula": "TiN", "space_group": "Fm-3m", "lattice_lengths_A": [4.233, 4.233, 4.233], "face": "(100)", "cells_in_the_ending": 1, "outer_planes_before_relaxing": "TiN, TiN at 2.1 Å", "on_the_relaxed_bare_face": "each element's outermost atom lies at a depth of 0.0 Å for N and 0.2 Å for Ti", "note": "The lattice lengths are the unstrained crystal's, and the bare levels the strained film's.", "bare_work_function_eV": 2.89}, "fit": "9 cells of TiN(100) on 4 of ZrSe₃(001), with [01-2] along [1-20], in 81.5 Å² and 204 atoms; the film is strained by +3.4% and −2.2% in the plane and −0.1% along its normal", "values": {"electron_barrier_eV": 0.31, "hole_barrier_eV": 0.63, "work_of_separation_J_per_m2": 1.0, "shortest_distance_across_A": 2.88, "interface_dipole_eV": -2.17}, "standard_errors": {"electron_barrier_eV": 0.2, "hole_barrier_eV": 0.2, "interface_dipole_eV": 0.2}, "definitions": {"electron_barrier_eV": "The substrate's conduction edge less the Fermi level.", "hole_barrier_eV": "The Fermi level less the substrate's valence edge.", "work_of_separation_J_per_m2": "The energy to part the interface into two relaxed slabs, with the film still strained.", "shortest_distance_across_A": "The shortest distance between an atom of the substrate and one of the film.", "interface_dipole_eV": "How far joining raises the film's levels against the substrate's, from where a common vacuum level puts them.", "standard_errors": "Rough allowances for tied endings, a field in a slab, charge in r²SCAN's bands or a semimetal's gap on the k-mesh. They aren't statistical, and leave out the method's own error."}, "search": ["the learned potential PET-MAD, with D3's dispersion, relaxed 32 placings, and has a work of separation of 1.08 J/m² for this one", "ZrSe₃ ends, before relaxing and in one cell of its face, in Se₂, Zr at 1.7 Å, Se at 2.6 Å", "TiN ends, before relaxing and in one cell of its face, in TiN, TiN at 2.1 Å"], "other_endings": [], "bonding": "shortest distance across 2.88 Å (Ti–Se, the film's atom first); contacts within 1.17 times their covalent radii and 0.7 Å of both atoms' shortest: Ti–Se 9.8 per nm² at 2.88–3.19 Å", "structure": {"cell_A": [[7.522, 5.418, 0.0], [-7.522, 5.418, 0.0], [0.0, 0.0, 51.84]], "symbols": "Se Se Zr Se Se Zr Se Se Se Se Zr Se Se Zr Se Se Se Se Zr Se Se Zr Se Se Se Se Zr Se Se Zr Se Se Se Se Zr Se Se Zr Se Se Se Se Zr Se Se Zr Se Se Se Se Zr Se Se Zr Se Se Se Se Zr Se Se Zr Se Se Se Se Zr Se Se Zr Se Se Se Se Zr Se Se Zr Se Se Se Se Zr Se Se Zr Se Se Se Se Zr Se Se Zr Se Se Ti N Ti N Ti N Ti N Ti N Ti N Ti N Ti N Ti N Ti N Ti N Ti N Ti N Ti N Ti N Ti N Ti N Ti N Ti N Ti N Ti N Ti N Ti N Ti N Ti N Ti N Ti N Ti N Ti N Ti N Ti N Ti N Ti N Ti N Ti N Ti N Ti N Ti N Ti N Ti N Ti N Ti N Ti N Ti N Ti N Ti N Ti N Ti N Ti N Ti N Ti N Ti N Ti N Ti N", "substrate_atoms": 96, "positions_from_the_learned_potential_A": [[4.7, 5.23, 6.67], [-2.83, 7.57, 6.7], [-0.94, 6.4, 8.32], [-0.94, 9.11, 9.31], [-2.82, 6.4, 10.3], [4.7, 3.69, 11.29], [-0.94, 7.91, 12.89], [6.58, 4.84, 12.95], [-2.82, 6.47, 16.13], [4.7, 3.41, 16.19], [-0.94, 7.63, 17.79], [6.58, 4.92, 18.76], [-2.82, 7.63, 19.78], [4.7, 4.92, 20.75], [-0.94, 9.14, 22.36], [-0.94, 6.08, 22.41], [-2.82, 7.71, 25.59], [4.7, 4.64, 25.65], [-0.94, 8.86, 27.25], [-0.94, 6.16, 28.24], [4.71, 3.45, 29.2], [-2.81, 6.16, 30.22], [6.44, 4.8, 31.86], [-0.91, 7.47, 31.78], [0.94, 5.23, 6.67], [0.93, 2.16, 6.7], [-4.7, 6.4, 8.32], [2.82, 3.69, 9.31], [0.94, 0.98, 10.3], [0.94, 3.69, 11.29], [2.82, 2.49, 12.89], [2.82, 4.84, 12.95], [0.94, 1.06, 16.13], [0.94, 3.41, 16.19], [2.82, 2.21, 17.79], [2.82, 4.92, 18.76], [0.94, 2.21, 19.78], [0.94, 4.92, 20.75], [2.82, 3.72, 22.36], [-4.7, 6.08, 22.41], [0.94, 2.29, 25.59], [0.94, 4.64, 25.65], [2.82, 3.45, 27.25], [-4.72, 6.15, 28.27], [0.94, 3.44, 29.21], [0.95, 0.75, 30.29], [2.71, 4.79, 31.73], [-4.57, 7.53, 31.75], [-6.58, 5.23, 6.67], [0.93, 7.57, 6.7], [2.82, 6.4, 8.32], [-4.7, 3.69, 9.31], [0.94, 6.4, 10.3], [0.94, 9.11, 11.29], [2.82, 7.91, 12.89], [-4.7, 4.84, 12.95], [0.94, 6.47, 16.13], [0.94, 8.83, 16.19], [2.82, 7.63, 17.79], [-4.7, 4.92, 18.76], [0.94, 7.63, 19.78], [-6.58, 4.92, 20.75], [-4.7, 3.72, 22.36], [2.82, 6.08, 22.41], [0.94, 7.71, 25.59], [0.94, 10.06, 25.65], [-4.7, 3.45, 27.25], [2.84, 6.16, 28.27], [0.94, 8.87, 29.24], [0.93, 6.16, 30.22], [-4.75, 4.86, 31.88], [2.86, 7.45, 31.87], [-2.82, 5.23, 6.67], [-2.83, 2.16, 6.7], [-0.94, 0.98, 8.32], [-0.94, 3.69, 9.31], [4.7, 6.4, 10.3], [-2.82, 3.69, 11.29], [-0.94, 2.49, 12.89], [-0.94, 4.84, 12.95], [4.7, 6.47, 16.13], [-2.82, 3.41, 16.19], [-0.94, 2.21, 17.79], [-0.94, 4.92, 18.76], [-2.82, 2.21, 19.78], [-2.82, 4.92, 20.75], [-0.94, 3.72, 22.36], [6.58, 6.08, 22.41], [-2.82, 2.29, 25.59], [-2.82, 4.64, 25.65], [-0.94, 3.45, 27.25], [-0.94, 0.74, 28.3], [-2.82, 3.44, 29.24], [4.69, 6.15, 30.28], [-0.96, 4.85, 31.78], [-0.8, 2.09, 31.87], [-2.21, 1.61, 44.99], [-0.12, 1.91, 45.17], [-0.13, 1.91, 43.0], [-2.21, 1.61, 43.02], [-2.22, 1.61, 40.92], [-0.12, 1.91, 40.89], [-0.13, 1.91, 38.78], [-2.22, 1.61, 38.82], [5.3, 7.01, 36.7], [-0.13, 1.91, 36.68], [-0.15, 1.93, 34.62], [5.27, 7.04, 34.61], [3.64, 4.62, 44.99], [5.73, 4.92, 45.17], [5.72, 4.92, 43.0], [3.64, 4.62, 43.02], [3.64, 4.62, 40.92], [5.73, 4.92, 40.89], [5.72, 4.93, 38.78], [3.64, 4.62, 38.82], [3.65, 4.63, 36.69], [5.73, 4.92, 36.68], [5.75, 4.91, 34.62], [3.67, 4.61, 34.61], [1.97, 2.21, 44.99], [-3.47, 7.93, 45.17], [-3.47, 7.93, 43.0], [1.97, 2.21, 43.02], [1.96, 2.22, 40.92], [-3.47, 7.93, 40.89], [-3.47, 7.93, 38.78], [1.96, 2.21, 38.82], [1.95, 2.21, 36.69], [-3.48, 7.93, 36.67], [-3.5, 7.92, 34.65], [1.93, 2.23, 34.61], [-4.72, 3.42, 44.99], [-2.63, 3.72, 45.17], [-2.63, 3.72, 43.0], [-4.72, 3.42, 43.02], [-4.72, 3.42, 40.92], [-2.63, 3.72, 40.89], [-2.63, 3.72, 38.78], [-4.72, 3.42, 38.83], [-4.73, 3.42, 36.72], [-2.63, 3.72, 36.69], [-2.63, 3.72, 34.7], [-4.72, 3.42, 34.65], [1.13, 6.43, 44.99], [3.22, 6.73, 45.17], [3.22, 6.73, 43.0], [1.13, 6.43, 43.02], [1.13, 6.43, 40.92], [3.22, 6.73, 40.89], [3.21, 6.73, 38.78], [1.13, 6.43, 38.82], [1.12, 6.42, 36.69], [3.21, 6.73, 36.67], [3.2, 6.76, 34.61], [1.12, 6.43, 34.58], [-0.54, 4.02, 44.99], [1.55, 4.32, 45.17], [1.55, 4.32, 43.0], [-0.54, 4.02, 43.02], [-0.54, 4.02, 40.92], [1.55, 4.32, 40.89], [1.54, 4.33, 38.78], [-0.54, 4.02, 38.82], [-0.53, 4.03, 36.7], [1.55, 4.32, 36.67], [1.57, 4.33, 34.65], [-0.53, 4.0, 34.64], [-7.23, 5.22, 44.99], [-5.14, 5.53, 45.17], [-5.14, 5.52, 43.0], [-7.23, 5.22, 43.02], [-7.23, 5.23, 40.92], [-5.14, 5.52, 40.89], [-5.14, 5.53, 38.78], [-7.23, 5.22, 38.82], [-7.22, 5.24, 36.7], [-5.14, 5.52, 36.67], [-5.13, 5.49, 34.61], [-7.2, 5.22, 34.61], [-1.38, 8.23, 44.99], [0.71, 8.54, 45.17], [0.71, 8.53, 43.0], [-1.38, 8.23, 43.02], [-1.38, 8.24, 40.92], [0.71, 8.53, 40.89], [0.71, 8.53, 38.78], [-1.38, 8.23, 38.82], [-1.39, 8.22, 36.7], [0.7, 8.53, 36.69], [0.7, 8.53, 34.69], [-1.4, 8.25, 34.63], [-3.05, 5.83, 44.99], [-0.96, 6.13, 45.17], [-0.96, 6.13, 43.0], [-3.05, 5.82, 43.02], [-3.05, 5.83, 40.92], [-0.96, 6.13, 40.89], [-0.96, 6.13, 38.78], [-3.05, 5.82, 38.82], [-3.05, 5.84, 36.69], [-0.96, 6.13, 36.65], [-0.96, 6.13, 34.56], [-3.04, 5.83, 34.58]], "relaxed_positions_A": [[4.7, 5.23, 6.67], [-2.83, 7.57, 6.7], [-0.94, 6.4, 8.32], [-0.94, 9.11, 9.31], [-2.82, 6.4, 10.3], [4.7, 3.69, 11.29], [-0.94, 7.91, 12.89], [6.58, 4.84, 12.95], [-2.82, 6.47, 16.13], [4.7, 3.41, 16.19], [-0.94, 7.63, 17.79], [6.58, 4.92, 18.76], [-2.82, 7.63, 19.78], [4.7, 4.92, 20.75], [-0.94, 9.14, 22.36], [-0.94, 6.08, 22.41], [-2.82, 7.71, 25.59], [4.7, 4.64, 25.65], [-0.94, 8.86, 27.25], [-0.94, 6.16, 28.23], [4.71, 3.45, 29.21], [-2.81, 6.16, 30.22], [6.48, 4.82, 31.84], [-0.92, 7.47, 31.76], [0.94, 5.23, 6.67], [0.93, 2.16, 6.7], [-4.7, 6.4, 8.32], [2.82, 3.69, 9.31], [0.94, 0.98, 10.3], [0.94, 3.69, 11.29], [2.82, 2.49, 12.89], [2.82, 4.84, 12.95], [0.94, 1.06, 16.13], [0.94, 3.41, 16.19], [2.82, 2.21, 17.79], [2.82, 4.92, 18.76], [0.94, 2.21, 19.78], [0.94, 4.92, 20.75], [2.82, 3.72, 22.36], [-4.7, 6.08, 22.41], [0.94, 2.29, 25.59], [0.94, 4.64, 25.65], [2.82, 3.45, 27.25], [-4.71, 6.15, 28.26], [0.94, 3.44, 29.22], [0.95, 0.74, 30.27], [2.72, 4.8, 31.74], [-4.6, 7.51, 31.75], [-6.58, 5.23, 6.67], [0.93, 7.57, 6.7], [2.82, 6.4, 8.32], [-4.7, 3.69, 9.31], [0.94, 6.4, 10.3], [0.94, 9.11, 11.29], [2.82, 7.91, 12.89], [-4.7, 4.84, 12.95], [0.94, 6.47, 16.13], [0.94, 8.83, 16.19], [2.82, 7.63, 17.79], [-4.7, 4.92, 18.76], [0.94, 7.63, 19.78], [-6.58, 4.92, 20.75], [-4.7, 3.72, 22.36], [2.82, 6.08, 22.41], [0.94, 7.71, 25.59], [0.94, 10.06, 25.65], [-4.7, 3.45, 27.25], [2.83, 6.16, 28.25], [0.94, 8.87, 29.24], [0.93, 6.16, 30.21], [-4.72, 4.86, 31.86], [2.84, 7.44, 31.86], [-2.82, 5.23, 6.67], [-2.83, 2.16, 6.7], [-0.94, 0.98, 8.32], [-0.94, 3.69, 9.31], [4.7, 6.4, 10.3], [-2.82, 3.69, 11.29], [-0.94, 2.49, 12.89], [-0.94, 4.84, 12.95], [4.7, 6.47, 16.13], [-2.82, 3.41, 16.19], [-0.94, 2.21, 17.79], [-0.94, 4.92, 18.76], [-2.82, 2.21, 19.78], [-2.82, 4.92, 20.75], [-0.94, 3.72, 22.36], [6.58, 6.08, 22.41], [-2.82, 2.29, 25.59], [-2.82, 4.64, 25.65], [-0.94, 3.45, 27.25], [-0.94, 0.74, 28.29], [-2.82, 3.44, 29.24], [4.69, 6.15, 30.26], [-0.96, 4.85, 31.77], [-0.85, 2.07, 31.85], [-2.21, 1.61, 45.02], [-0.12, 1.91, 45.19], [-0.13, 1.91, 43.03], [-2.21, 1.61, 43.04], [-2.22, 1.61, 40.95], [-0.13, 1.91, 40.92], [-0.13, 1.91, 38.81], [-2.22, 1.61, 38.85], [5.3, 7.01, 36.73], [-0.13, 1.91, 36.69], [-0.14, 1.93, 34.65], [5.29, 7.03, 34.64], [3.64, 4.62, 45.02], [5.73, 4.92, 45.19], [5.72, 4.92, 43.03], [3.64, 4.62, 43.04], [3.63, 4.62, 40.95], [5.73, 4.92, 40.92], [5.72, 4.92, 38.81], [3.63, 4.62, 38.85], [3.65, 4.62, 36.72], [5.73, 4.92, 36.69], [5.74, 4.91, 34.65], [3.66, 4.61, 34.65], [1.96, 2.21, 45.02], [-3.47, 7.93, 45.19], [-3.47, 7.93, 43.03], [1.96, 2.21, 43.04], [1.96, 2.21, 40.95], [-3.47, 7.93, 40.92], [-3.47, 7.93, 38.8], [1.96, 2.21, 38.85], [1.95, 2.21, 36.72], [-3.48, 7.93, 36.69], [-3.49, 7.9, 34.68], [1.94, 2.22, 34.65], [-4.72, 3.41, 45.02], [-2.63, 3.72, 45.19], [-2.63, 3.72, 43.03], [-4.72, 3.41, 43.04], [-4.72, 3.42, 40.95], [-2.63, 3.72, 40.92], [-2.63, 3.72, 38.8], [-4.72, 3.42, 38.86], [-4.72, 3.42, 36.75], [-2.63, 3.72, 36.7], [-2.62, 3.73, 34.72], [-4.72, 3.42, 34.67], [1.13, 6.42, 45.02], [3.22, 6.73, 45.19], [3.22, 6.73, 43.03], [1.13, 6.42, 43.04], [1.13, 6.43, 40.95], [3.22, 6.73, 40.92], [3.22, 6.73, 38.81], [1.13, 6.43, 38.85], [1.12, 6.42, 36.73], [3.21, 6.73, 36.69], [3.21, 6.78, 34.64], [1.12, 6.43, 34.62], [-0.54, 4.02, 45.02], [1.55, 4.32, 45.19], [1.54, 4.32, 43.03], [-0.54, 4.02, 43.04], [-0.55, 4.02, 40.95], [1.55, 4.32, 40.92], [1.55, 4.33, 38.8], [-0.54, 4.02, 38.85], [-0.53, 4.01, 36.74], [1.55, 4.32, 36.69], [1.57, 4.35, 34.68], [-0.53, 4.0, 34.67], [-7.23, 5.22, 45.02], [-5.14, 5.52, 45.19], [-5.14, 5.52, 43.03], [-7.23, 5.22, 43.04], [-7.23, 5.22, 40.95], [-5.14, 5.52, 40.92], [-5.14, 5.52, 38.81], [-7.23, 5.22, 38.85], [-7.23, 5.24, 36.73], [-5.14, 5.52, 36.69], [-5.14, 5.47, 34.65], [-7.21, 5.22, 34.65], [-1.38, 8.23, 45.02], [0.71, 8.53, 45.19], [0.71, 8.53, 43.03], [-1.38, 8.23, 43.04], [-1.38, 8.23, 40.95], [0.71, 8.53, 40.92], [0.71, 8.53, 38.8], [-1.38, 8.23, 38.85], [-1.4, 8.24, 36.74], [0.7, 8.53, 36.7], [0.7, 8.52, 34.72], [-1.4, 8.25, 34.66], [-3.05, 5.82, 45.02], [-0.96, 6.13, 45.19], [-0.96, 6.12, 43.03], [-3.05, 5.82, 43.04], [-3.05, 5.83, 40.95], [-0.96, 6.12, 40.92], [-0.96, 6.13, 38.81], [-3.05, 5.82, 38.85], [-3.05, 5.84, 36.73], [-0.96, 6.13, 36.67], [-0.96, 6.12, 34.62], [-3.05, 5.82, 34.62]], "largest_force_eV_per_A": 0.028}, "notes_on_the_results": {"warnings": ["The Fermi level has reached r²SCAN's own conduction band, whose carriers hold it back, so the barriers are less sure. The edges are read just behind the relaxed atoms."]}, "run_times": ["structure search with the learned potential PET-MAD and D3 (204 atoms): 212 s on 16 vCPUs (AMD EPYC).", "r²SCAN+rVV10 potentials and edges of a bulk crystal in our DFT code (8 atoms): 10 s on 16 vCPUs (AMD EPYC).", "HSE06 band edges of a bulk crystal in our DFT code (8 atoms): 9 s on 16 vCPUs (AMD EPYC).", "r²SCAN+rVV10 relaxation of a slab in our DFT code, 3 runs (96 to 204 atoms): 66 to 648 s each on 16 vCPUs (AMD EPYC, Intel Xeon).", "r²SCAN+rVV10 single point of a slab in our DFT code (204 atoms): 450 s on 60 vCPUs (AMD EPYC).", "r²SCAN+rVV10 single point of a slab in our DFT code, 2 runs (96 to 108 atoms): 95 to 174 s each on 16 vCPUs (Intel Xeon)."]}